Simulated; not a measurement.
{"material": "amorphous Si₉₀Ta₁₀ oxynitride with 40% N", "family": "silicate, aluminate and oxynitride glasses", "design": {"Al": 0, "Mg": 0, "Sr": 0, "La": 0, "Y": 0, "Sc": 0, "Ta": 10, "Ti": 0, "nitrogen": 40}, "nominal_atomic_percent": {"Si": 33.23, "Ta": 3.69, "O": 37.85, "N": 25.23}, "method": "One small cell of this glass, which a learned potential quenched from the melt. r²SCAN in the DFT code relaxed the atoms without spin, in a cell whose volume the potential had set, and HSE06 was run on the result. A gap lies between a cell's highest filled and lowest empty levels at Γ, so tail and defect states count. The formation energy is from the elements' crystals and O₂ and N₂ molecules, with no correction. The quench is many orders of magnitude faster than any real melt's, and the glass has no hydrogen or pores, so a deposited film may be denser or lighter. This composition may crystallise, unmix or lose nitrogen when it is really melted.", "check_against_measurements": "None of these values has been checked against measurements.", "atoms_in_the_cell": {"N": 21, "O": 32, "Si": 28, "Ta": 3}, "shows_crystalline_order": false, "formation_energy_ev_per_atom": -2.069, "r2scan_gap_ev": 1.981, "hse06_gap_ev": 2.866, "relaxation": {"converged": true, "steps": 5, "energy_change_ev": -0.183, "largest_force_left_ev_per_angstrom": 0.055}, "structure_from_the_learned_potential": {"cubic_cell_side_angstrom": 10.324, "positions_angstrom": {"N": [[2.361, 1.91, 2.141], [3.003, 9.655, 3.442], [4.341, 0.343, 6.438], [3.183, 7.948, 6.169], [0.987, 5.922, 6.326], [8.12, 7.733, 7.328], [6.999, 9.303, 2.47], [5.013, 9.353, 0.108], [2.138, 6.934, 8.734], [10.2, 5.348, 3.461], [6.864, 3.95, 3.798], [3.156, 9.683, 8.398], [7.318, 7.934, 10.238], [3.494, 7.176, 2.956], [0.638, 0.995, 3.51], [6.301, 0.959, 4.409], [9.138, 7.014, 4.959], [8.67, 9.653, 4.971], [6.043, 8.441, 5.045], [2.123, 8.526, 0.692], [5.584, 8.301, 7.73]], "O": [[9.987, 7.689, 9.487], [4.972, 6.695, 9.549], [7.78, 0.683, 10.007], [6.207, 3.867, 9.123], [4.48, 2.054, 8.371], [6.63, 6.596, 2.467], [0.184, 0.785, 6.082], [6.095, 5.899, 6.023], [3.531, 1.788, 4.507], [0.449, 8.43, 6.753], [0.867, 7.949, 3.161], [8.991, 7.484, 2.104], [8.209, 5.653, 9.194], [0.223, 3.347, 6.355], [0.681, 6.025, 0.87], [8.148, 4.432, 6.105], [4.835, 4.828, 2.412], [2.27, 4.774, 2.637], [4.007, 3.24, 0.267], [8.725, 2.015, 4.365], [4.944, 1.26, 1.618], [7.39, 1.753, 2.084], [5.566, 3.073, 5.886], [3.183, 5.813, 0.559], [9.924, 1.539, 8.446], [2.058, 1.845, 7.548], [3.765, 4.679, 8.475], [8.652, 3.166, 9.864], [2.935, 0.824, 10.307], [10.138, 1.173, 0.755], [0.218, 3.426, 1.689], [7.192, 4.53, 1.122]], "Si": [[1.659, 7.289, 7.02], [2.43, 0.986, 3.57], [8.463, 7.269, 9.038], [9.84, 7.036, 3.425], [4.646, 3.462, 9.107], [6.535, 7.47, 6.517], [7.462, 7.789, 1.708], [6.626, 4.356, 5.518], [0.484, 1.961, 7.142], [3.502, 6.049, 9.317], [9.707, 0.739, 4.686], [7.047, 9.661, 4.252], [5.741, 8.119, 9.48], [3.503, 5.643, 2.12], [0.752, 4.894, 2.089], [7.281, 2.227, 3.632], [3.39, 0.991, 7.786], [6.432, 4.963, 2.46], [1.111, 7.261, 10.138], [4.15, 9.063, 7.17], [2.259, 8.374, 2.435], [4.964, 1.565, 5.335], [7.566, 4.334, 9.889], [9.269, 8.277, 6.07], [3.58, 1.89, 1.022], [0.65, 1.881, 1.975], [3.295, 9.57, 10.107], [9.134, 1.631, 9.855]], "Ta": [[4.072, 8.312, 4.458], [6.499, 0.298, 1.089], [9.949, 5.039, 5.472]]}}, "structure_relaxed_by_dft": {"cubic_cell_side_angstrom": 10.324, "positions_angstrom": {"N": [[2.386, 1.916, 2.134], [3.006, 9.658, 3.415], [4.359, 0.38, 6.44], [3.181, 7.978, 6.135], [1.049, 5.912, 6.251], [8.112, 7.72, 7.332], [6.978, 9.293, 2.497], [4.99, 9.361, 0.094], [2.125, 6.932, 8.719], [10.172, 5.36, 3.441], [6.873, 3.945, 3.797], [3.162, 9.702, 8.371], [7.296, 7.95, 10.255], [3.462, 7.173, 2.956], [0.661, 1.001, 3.52], [6.311, 0.972, 4.4], [9.124, 7.007, 4.96], [8.673, 9.666, 4.987], [6.016, 8.458, 5.066], [2.106, 8.519, 0.683], [5.57, 8.284, 7.741]], "O": [[9.969, 7.687, 9.493], [4.965, 6.69, 9.577], [7.802, 0.665, 10.021], [6.215, 3.865, 9.122], [4.484, 2.055, 8.374], [6.623, 6.6, 2.504], [0.205, 0.774, 6.082], [6.078, 5.91, 5.986], [3.559, 1.805, 4.499], [0.432, 8.408, 6.777], [0.857, 7.971, 3.178], [8.987, 7.508, 2.103], [8.201, 5.661, 9.203], [0.169, 3.321, 6.375], [0.677, 6.02, 0.866], [8.144, 4.446, 6.12], [4.829, 4.823, 2.42], [2.263, 4.758, 2.647], [4.026, 3.229, 0.266], [8.748, 2.013, 4.325], [4.961, 1.229, 1.606], [7.395, 1.714, 2.076], [5.588, 3.082, 5.895], [3.164, 5.807, 0.561], [9.93, 1.517, 8.463], [2.05, 1.858, 7.553], [3.768, 4.681, 8.488], [8.662, 3.165, 9.879], [2.939, 0.821, 10.295], [10.157, 1.168, 0.764], [0.221, 3.42, 1.703], [7.182, 4.542, 1.119]], "Si": [[1.658, 7.285, 6.977], [2.456, 1.003, 3.573], [8.453, 7.274, 9.043], [9.831, 7.038, 3.43], [4.652, 3.469, 9.108], [6.522, 7.461, 6.517], [7.452, 7.783, 1.731], [6.65, 4.373, 5.526], [0.474, 1.95, 7.153], [3.496, 6.044, 9.322], [9.721, 0.741, 4.692], [7.04, 9.672, 4.28], [5.718, 8.119, 9.493], [3.493, 5.636, 2.13], [0.741, 4.891, 2.1], [7.298, 2.235, 3.612], [3.389, 1.012, 7.778], [6.436, 4.969, 2.472], [1.099, 7.252, 10.138], [4.186, 9.101, 7.146], [2.229, 8.39, 2.437], [4.99, 1.583, 5.336], [7.567, 4.33, 9.893], [9.253, 8.26, 6.068], [3.602, 1.87, 1.01], [0.669, 1.879, 1.981], [3.275, 9.569, 10.083], [9.146, 1.627, 9.873]], "Ta": [[4.063, 8.298, 4.427], [6.504, 0.263, 1.07], [9.986, 5.013, 5.462]]}}, "run_times": ["a learned potential's quench at 7 K/ps in LAMMPS, 4 melts to a run, 4 runs (398 to 401 atoms): 3,224 to 5,412 s each on 4 vCPUs (AMD EPYC, Intel Xeon).", "a learned potential's quench of 6 small cells in LAMMPS (81 atoms): 264 s on 4 vCPUs (AMD EPYC).", "r²SCAN relaxation, 6 runs (76 to 84 atoms): 23 to 86 s each on 16 vCPUs (AMD EPYC, Intel Xeon).", "r²SCAN single point, 6 runs (76 to 84 atoms): 5 to 22 s each on 16 vCPUs (AMD EPYC, Intel Xeon).", "HSE06 single point, 6 runs (76 to 84 atoms): 10 to 24 s each on 16 vCPUs (AMD EPYC, Intel Xeon)."]}